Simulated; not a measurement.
{"material": "P4₃2₁2 Cu₂S(101) on Pm-3m SrTiO₃(100)", "family": "junctions of semiconductors and insulators", "design": {"substrate": "SrTiO3", "film": "Cu2S", "fit": 1}, "method": "One abrupt interface between two stoichiometric slabs in vacuum, at 0 K, with the film strained to the substrate. Indices are on the axes of each space group's standard setting. Each crystal was relaxed beforehand in r²SCAN+rVV10 in VASP. The learned potential PET-MAD ranked its faces and endings, and with D3 chose the arrangement, and but for magnetic metals and some other magnets set the film's thinning and inner displacements and each slab's far face, which DFT holds as they are. r²SCAN+rVV10 in our DFT code (PAW, 480 eV, dipole correction) relaxed up to 6 Å on each side of the interface, and the same atoms of each slab alone, for up to three pairs of endings. The values are those of the pair with the highest work of separation less the cost of its two cuts, which is the potential's less what the bare slabs gain in DFT. Band edges are those of the unstrained bulk crystals in HSE06, plus any spin–orbit shift from r²SCAN in VASP, lined up by the atoms' potentials in each slab's middle, and followed to the interface along any field there.", "check_against_measurements": {"summary": "The valence offsets were compared with published measurements on 103 pairs, whatever face was measured, and the conduction offsets on 40, many of them derived from measured gaps. They were 0.91 and 0.93 eV off (root mean square). Half of the valence offsets were within 0.38 eV, but 19 missed by over 1 eV, and the worst by 3.9 eV. Sorted afterwards, those with a face that is said to be made neutral by a partly filled plane, or with a warning of a field, did no better than predicting no change, and those with a gap of over 6 eV were about 1.2 eV off. The work and the dipole are unchecked. About a fifth of the library was added after this comparison: most of its magnets, ordered alloys and semimetals, every crystal of over 24 atoms, and those with Pr, Nd or a noble gas.", "properties": {"valence offset": {"bar": "missed, with a mean error in a change of 0.92 eV, against a bar of 0.35 and 1.76 for predicting no change", "least_change_taken_as_resolved": "0.95 eV"}, "conduction offset": {"bar": "missed, with a mean error in a change of 0.70 eV, against a bar of 0.35 and 1.42 for predicting no change", "least_change_taken_as_resolved": "0.95 eV"}}}, "warnings": ["Nothing tests how far the two crystals would react in time, or whether this interface could be grown. Other faces, endings or oxygen contents can give very different values."], "caution": "Some of these results are doubtful; see the notes after them.", "substrate": {"formula": "SrTiO3", "space_group": "Pm-3m", "lattice_lengths_A": [3.902, 3.902, 3.902], "face": "(100)", "cells_in_the_ending": 1, "outer_planes_before_relaxing": "SrO, TiO₂ at 2.0 Å", "on_the_relaxed_bare_face": "each element's outermost atom lies at a depth of 0.0 Å for O, 0.2 Å for Sr and 1.9 Å for Ti", "hse06_gap_eV": 3.34, "r2scan_rvv10_gap_without_spin_orbit_coupling_eV": 2.27, "spin_orbit_coupling_included": true, "bare_ionisation_energy_eV": 4.6, "bare_electron_affinity_eV": 1.27}, "film": {"formula": "Cu2S", "space_group": "P4_32_12", "lattice_lengths_A": [3.968, 3.968, 11.116], "face": "(101)", "cells_in_the_ending": 1, "outer_planes_before_relaxing": "Cu, S at 0.9 Å, Cu at 1.2 Å, Cu₂ at 1.6 Å", "on_the_relaxed_bare_face": "each element's outermost atom lies at a depth of 0.0 Å for S and 0.4 Å for Cu", "note": "The lattice lengths are the unstrained crystal's, and the bare levels the strained film's.", "hse06_gap_eV": 1.32, "r2scan_rvv10_gap_without_spin_orbit_coupling_eV": 0.51, "spin_orbit_coupling_included": true, "bare_ionisation_energy_eV": 5.54, "bare_electron_affinity_eV": 4.23}, "fit": "1 cell of Cu₂S(101) on 3 of SrTiO₃(100), with [010] along [010], in 45.7 Å² and 147 atoms; the film is strained by −0.8% and −1.7% in the plane and +2.1% along its normal", "values": {"valence_offset_eV": 1.0, "conduction_offset_eV": -1.02, "work_of_separation_J_per_m2": 0.79, "shortest_distance_across_A": 1.88, "interface_dipole_eV": 1.94, "alignment": "straddling (type I), with the lower conduction edge in Cu₂S and the higher valence edge in Cu₂S"}, "standard_errors": {}, "definitions": {"valence_offset_eV": "The film's valence edge less the substrate's.", "conduction_offset_eV": "The film's conduction edge less the substrate's.", "work_of_separation_J_per_m2": "The energy to part the interface into two relaxed slabs, with the film still strained.", "shortest_distance_across_A": "The shortest distance between an atom of the substrate and one of the film.", "interface_dipole_eV": "How far joining raises the film's levels against the substrate's, from where a common vacuum level puts them."}, "search": ["the learned potential PET-MAD, with D3's dispersion, relaxed 32 placings of 2 pairs of endings, and has a work of separation of 0.86 J/m² for this one", "SrTiO₃ ends, before relaxing and in one cell of its face, in SrO, TiO₂ at 2.0 Å", "Cu₂S ends, before relaxing and in one cell of its face, in Cu, S at 0.9 Å, Cu at 1.2 Å, Cu₂ at 1.6 Å", "Cu₂S is chiral, and the search may have laid it in either hand"], "other_endings": ["in the same DFT with SrTiO₃ ending in TiO₂, SrO at 2.0 Å, which ranks 0.11 J/m² behind: valence offset +2.47 eV, conduction offset +0.46 eV, dipole +0.87 eV and work of separation 0.67 J/m², with a bare ionisation energy of 7.15 eV for SrTiO₃ and Cu–O nearest across (its joined cell's furthest atom, of Cu, moved 1.26 Å; less sure, for charge in r²SCAN's own bands and a rearranged joined cell)"], "bonding": "shortest distance across 1.88 Å (Cu–O, the film's atom first); contacts within 1.17 times their covalent radii and 0.7 Å of both atoms' shortest: Cu–O 2.2 per nm² at 1.88 Å, S–Sr 2.2 per nm² at 2.99 Å", "structure": {"cell_A": [[3.902, 0.0, 0.0], [0.0, 11.706, 0.0], [0.0, 0.0, 56.0]], "symbols": "Ti O O Sr O Ti O O Sr O Ti O O Sr O Ti O O Sr O Ti O O Sr O Ti O O Sr O Ti O O Sr O Ti O O Sr O Ti O O Sr O Ti O O Sr O Ti O O Sr O Ti O O Sr O Ti O O Sr O Ti O O Sr O Ti O O Sr O Cu S Cu Cu Cu S S Cu Cu Cu S Cu Cu S Cu Cu Cu S S Cu Cu Cu S Cu Cu S Cu Cu Cu S S Cu Cu Cu S Cu Cu S Cu Cu Cu S S Cu Cu Cu S Cu Cu S Cu Cu Cu S S Cu Cu Cu S Cu Cu S Cu Cu Cu S S Cu Cu Cu S Cu", "substrate_atoms": 75, "positions_from_the_learned_potential_A": [[1.89, 1.9, 7.13], [0.05, 1.98, 7.04], [1.99, 0.03, 7.04], [3.87, 11.69, 8.87], [1.97, 1.96, 8.97], [1.91, 1.95, 10.94], [0.02, 1.95, 10.92], [1.98, 0.0, 10.92], [0.0, 0.0, 12.86], [1.95, 1.95, 12.86], [1.95, 1.95, 14.81], [0.0, 1.95, 14.81], [1.95, 0.0, 14.81], [0.0, 0.0, 16.76], [1.95, 1.95, 16.76], [1.95, 1.95, 18.71], [0.0, 1.95, 18.71], [1.95, 0.0, 18.71], [0.01, 0.04, 20.63], [1.95, 1.93, 20.63], [1.96, 1.97, 22.67], [0.01, 1.95, 22.61], [1.95, 0.0, 22.62], [0.04, 0.05, 24.43], [1.96, 2.0, 24.54], [1.89, 5.81, 7.13], [0.05, 5.88, 7.04], [1.99, 3.94, 7.04], [3.87, 3.89, 8.87], [1.97, 5.86, 8.97], [1.91, 5.85, 10.94], [0.02, 5.85, 10.92], [1.98, 3.9, 10.92], [0.0, 3.9, 12.86], [1.95, 5.85, 12.86], [1.95, 5.85, 14.81], [0.0, 5.85, 14.81], [1.95, 3.9, 14.81], [0.0, 3.9, 16.76], [1.95, 5.85, 16.76], [1.95, 5.85, 18.71], [0.0, 5.85, 18.71], [1.95, 3.9, 18.71], [0.01, 3.9, 20.63], [1.95, 5.87, 20.63], [1.96, 5.83, 22.66], [0.01, 5.84, 22.59], [1.96, 3.89, 22.55], [3.9, 3.9, 24.45], [1.94, 5.75, 24.52], [1.89, 9.71, 7.13], [0.05, 9.78, 7.04], [1.99, 7.84, 7.04], [3.87, 7.79, 8.87], [1.97, 9.76, 8.97], [1.91, 9.75, 10.94], [0.02, 9.76, 10.92], [1.98, 7.8, 10.92], [0.0, 7.8, 12.86], [1.95, 9.76, 12.86], [1.95, 9.76, 14.81], [0.0, 9.76, 14.81], [1.95, 7.8, 14.81], [0.0, 7.8, 16.76], [1.95, 9.76, 16.76], [1.95, 9.76, 18.71], [0.0, 9.76, 18.71], [1.95, 7.8, 18.71], [0.0, 7.77, 20.63], [1.94, 9.76, 20.67], [1.98, 9.77, 22.61], [3.89, 9.76, 22.62], [1.96, 7.81, 22.64], [0.05, 7.77, 24.35], [1.9, 9.8, 24.56], [3.62, 0.35, 48.62], [1.67, 1.3, 48.96], [1.76, 8.34, 47.66], [1.67, 10.83, 47.85], [2.77, 2.51, 47.54], [3.61, 9.53, 48.01], [1.3, 6.24, 47.22], [3.24, 5.3, 46.71], [0.9, 1.25, 46.52], [3.77, 8.0, 46.09], [3.86, 3.25, 45.83], [3.6, 10.73, 46.06], [1.94, 3.9, 44.97], [1.68, 11.49, 44.97], [1.75, 6.59, 45.03], [3.04, 1.56, 44.43], [1.08, 9.4, 44.25], [3.08, 8.22, 43.95], [1.44, 5.18, 43.19], [3.4, 4.03, 42.79], [0.76, 0.1, 42.89], [0.09, 6.83, 42.4], [3.39, 1.85, 42.15], [3.36, 9.59, 42.13], [1.42, 2.59, 41.24], [1.43, 10.36, 41.23], [2.04, 5.38, 40.98], [2.73, 0.38, 40.49], [1.46, 8.18, 40.59], [3.39, 7.03, 40.2], [1.44, 3.85, 39.37], [0.76, 10.48, 39.07], [3.4, 2.71, 38.98], [0.09, 5.51, 38.59], [3.39, 0.53, 38.33], [3.36, 8.27, 38.32], [1.42, 1.26, 37.42], [1.43, 9.04, 37.41], [2.04, 4.05, 37.17], [1.46, 6.86, 36.78], [2.73, 10.77, 36.68], [3.39, 5.71, 36.39], [1.44, 2.53, 35.55], [3.4, 1.38, 35.16], [0.76, 9.16, 35.26], [0.09, 4.19, 34.77], [3.39, 10.91, 34.52], [3.36, 6.95, 34.5], [1.42, 11.65, 33.61], [1.43, 7.71, 33.6], [2.04, 2.73, 33.35], [1.46, 5.53, 32.96], [2.73, 9.44, 32.86], [3.39, 4.38, 32.57], [1.04, 1.34, 31.84], [2.95, 0.23, 31.47], [1.06, 7.86, 31.37], [3.54, 3.02, 30.73], [3.8, 9.88, 30.8], [3.63, 5.71, 30.77], [2.02, 10.63, 29.54], [1.65, 6.23, 29.83], [1.64, 1.62, 29.7], [3.04, 8.12, 29.67], [1.29, 4.09, 29.11], [3.24, 3.12, 28.47], [1.43, 11.67, 27.57], [1.21, 7.51, 28.05], [0.11, 9.87, 28.06], [3.43, 0.87, 28.25], [3.19, 7.95, 27.15], [2.08, 9.8, 26.46]], "relaxed_positions_A": [[1.89, 1.9, 7.13], [0.05, 1.98, 7.04], [1.99, 0.03, 7.04], [3.87, 11.69, 8.87], [1.97, 1.96, 8.97], [1.91, 1.95, 10.94], [0.02, 1.95, 10.92], [1.98, 0.0, 10.92], [0.0, 0.0, 12.86], [1.95, 1.95, 12.86], [1.95, 1.95, 14.81], [0.0, 1.95, 14.81], [1.95, 0.0, 14.81], [0.0, 0.0, 16.76], [1.95, 1.95, 16.76], [1.95, 1.95, 18.71], [0.0, 1.95, 18.71], [1.95, 0.0, 18.71], [0.01, 0.04, 20.63], [1.96, 1.93, 20.64], [1.97, 1.97, 22.67], [0.01, 1.95, 22.61], [1.96, -0.0, 22.63], [0.05, 0.05, 24.41], [1.96, 1.98, 24.55], [1.89, 5.81, 7.13], [0.05, 5.88, 7.04], [1.99, 3.94, 7.04], [3.87, 3.89, 8.87], [1.97, 5.86, 8.97], [1.91, 5.85, 10.94], [0.02, 5.85, 10.92], [1.98, 3.9, 10.92], [0.0, 3.9, 12.86], [1.95, 5.85, 12.86], [1.95, 5.85, 14.81], [0.0, 5.85, 14.81], [1.95, 3.9, 14.81], [0.0, 3.9, 16.76], [1.95, 5.85, 16.76], [1.95, 5.85, 18.71], [0.0, 5.85, 18.71], [1.95, 3.9, 18.71], [0.01, 3.9, 20.62], [1.95, 5.87, 20.64], [1.97, 5.83, 22.66], [0.0, 5.85, 22.59], [1.96, 3.9, 22.57], [3.91, 3.91, 24.44], [1.94, 5.79, 24.53], [1.89, 9.71, 7.13], [0.05, 9.78, 7.04], [1.99, 7.84, 7.04], [3.87, 7.79, 8.87], [1.97, 9.76, 8.97], [1.91, 9.75, 10.94], [0.02, 9.76, 10.92], [1.98, 7.8, 10.92], [0.0, 7.8, 12.86], [1.95, 9.76, 12.86], [1.95, 9.76, 14.81], [0.0, 9.76, 14.81], [1.95, 7.8, 14.81], [0.0, 7.8, 16.76], [1.95, 9.76, 16.76], [1.95, 9.76, 18.71], [0.0, 9.76, 18.71], [1.95, 7.8, 18.71], [0.01, 7.76, 20.62], [1.95, 9.76, 20.68], [1.97, 9.77, 22.6], [3.9, 9.76, 22.64], [1.96, 7.81, 22.63], [0.03, 7.76, 24.36], [1.92, 9.79, 24.59], [3.35, 0.35, 48.82], [1.4, 1.3, 49.17], [1.5, 8.34, 47.86], [1.4, 10.84, 48.05], [2.51, 2.51, 47.74], [3.34, 9.53, 48.22], [1.04, 6.24, 47.42], [2.98, 5.3, 46.92], [0.64, 1.25, 46.73], [3.51, 8.0, 46.29], [3.6, 3.25, 46.03], [3.34, 10.73, 46.26], [1.68, 3.9, 45.17], [1.41, 11.49, 45.18], [1.49, 6.59, 45.24], [2.78, 1.57, 44.64], [0.82, 9.4, 44.45], [2.81, 8.23, 44.16], [1.18, 5.18, 43.39], [3.14, 4.03, 43.0], [0.49, 0.1, 43.09], [-0.17, 6.84, 42.6], [3.12, 1.85, 42.35], [3.09, 9.6, 42.34], [1.15, 2.59, 41.44], [1.17, 10.36, 41.43], [1.78, 5.38, 41.19], [2.47, 0.39, 40.7], [1.2, 8.18, 40.8], [3.13, 7.03, 40.41], [1.18, 3.85, 39.57], [0.49, 10.48, 39.28], [3.14, 2.71, 39.18], [-0.17, 5.51, 38.79], [3.12, 0.53, 38.54], [3.09, 8.27, 38.52], [1.15, 1.27, 37.63], [1.17, 9.04, 37.62], [1.78, 4.05, 37.37], [1.2, 6.86, 36.98], [2.47, 10.77, 36.88], [3.13, 5.71, 36.59], [1.18, 2.53, 35.76], [3.14, 1.39, 35.37], [0.49, 9.16, 35.46], [-0.17, 4.19, 34.97], [3.12, 10.91, 34.72], [3.09, 6.95, 34.7], [1.15, 11.65, 33.81], [1.17, 7.72, 33.8], [1.78, 2.73, 33.55], [1.2, 5.53, 33.16], [2.47, 9.45, 33.07], [3.13, 4.39, 32.77], [0.92, 1.31, 31.99], [2.83, 0.2, 31.68], [1.02, 7.89, 31.49], [3.51, 3.0, 30.96], [3.52, 9.77, 31.09], [3.65, 5.66, 30.96], [2.18, 10.69, 29.54], [1.66, 6.22, 30.03], [1.65, 1.64, 29.88], [3.05, 8.17, 29.65], [1.13, 4.12, 29.27], [3.1, 3.11, 28.7], [1.42, 11.62, 27.67], [1.19, 7.37, 28.17], [0.18, 9.79, 28.02], [3.45, 0.93, 28.3], [3.17, 7.88, 27.25], [2.1, 9.76, 26.47]], "largest_force_eV_per_A": 0.059}, "notes_on_the_results": {"warnings": ["The joined cell has rearranged, moving an atom of Cu in Cu₂S by 1.2 Å, and another search could end elsewhere."]}, "run_times": ["structure search with the learned potential PET-MAD and D3 (147 atoms): 357 s on 16 vCPUs (Intel Xeon).", "r²SCAN+rVV10 potentials and edges of a bulk crystal in our DFT code, 2 runs (5 to 12 atoms): 4 to 11 s each on 16 vCPUs (AMD EPYC, Intel Xeon).", "HSE06 band edges of a bulk crystal in our DFT code, 2 runs (5 to 12 atoms): 5 to 13 s each on 16 vCPUs (AMD EPYC, Intel Xeon).", "r²SCAN+rVV10 relaxation of a slab in our DFT code, 5 runs (72 to 147 atoms): 44 to 1,782 s each on 16 vCPUs (AMD EPYC, Intel Xeon).", "r²SCAN+rVV10 single point of a slab in our DFT code, 5 runs (72 to 147 atoms): 27 to 302 s each on 16 vCPUs (AMD EPYC, Intel Xeon)."]}